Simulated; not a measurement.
{"material": "Cmce Ga(001) on Fm-3m BaF₂(111)", "family": "metals on semiconductors and insulators", "design": {"substrate": "BaF2", "film": "Ga", "fit": 1}, "method": "One abrupt interface between two stoichiometric slabs in vacuum, at 0 K, with the film strained to the substrate. Indices are on the axes of each space group's standard setting. Each crystal was relaxed beforehand in r²SCAN+rVV10 in VASP. The learned potential PET-MAD ranked its faces and endings, and with D3 chose the arrangement, and but for magnetic metals and some other magnets set the film's thinning and inner displacements and each slab's far face, which DFT holds as they are. r²SCAN+rVV10 in our DFT code (PAW, 480 eV, dipole correction) relaxed up to 6 Å on each side of the interface, and the same atoms of each slab alone, for up to three pairs of endings. The values are those of the pair with the highest work of separation less the cost of its two cuts, which is the potential's less what the bare slabs gain in DFT. Band edges are those of the unstrained bulk crystals in HSE06, plus any spin–orbit shift from r²SCAN in VASP, lined up by the atoms' potentials in each slab's middle, and followed to the interface along any field there.", "check_against_measurements": {"summary": "The barriers were compared with published measurements on 249 pairs, whatever face was measured and with a pair's two barriers related by its measured gap, and were 0.45 eV off for electrons and 0.53 for holes (root mean square), with the largest misses on wide gaps. Their differences between two substrates under one metal beat predicting none, though for electrons only narrowly without the gaps of over 5 eV, but those between two metals on one substrate didn't: they were 0.44 eV off against 0.38, though 70% of those measured at 0.2 eV or more had the right sign. The works were compared with those of 62 pairs, mostly from liquid drops on ceramics or glass and then raised by 28% (the median by which the solid metals' calculated surface energies exceed their liquids' measured surface tensions), and were 0.76 J/m² too high on average, most of all on nitrides, SiC and diamond, and their differences were worse than predicting none (1.04 against 0.54 J/m²). The dipole is unchecked. Where two metals' barriers were calculated to differ by 0.65 eV or more, the measured difference was typically a third of that, so a ranking of metals is the calculation's, and may not hold in real contacts. The 25 electron barriers that were calculated at 0.6 eV or less, with 1.5 eV or more for holes, were 0.5 eV too low on average. About a fifth of the library was added after this comparison: most of its magnets, ordered alloys and semimetals, every crystal of over 24 atoms, and those with Pr, Nd or a noble gas. Eleven electron barriers with those metals, seven of them Cr's, were then 0.77 eV off, or 0.43 without Cr on BN, which was 2.2 eV too low. Three more were stopped unfinished.", "properties": {"electron barrier": {"bar": "missed, with an error in a change of substrate of 0.63 eV, against a bar of 0.40 and 1.31 for predicting no change", "least_change_taken_as_resolved": "0.65 eV"}, "hole barrier": {"bar": "missed, with an error in a change of substrate of 0.80 eV, against a bar of 0.40 and 1.71 for predicting no change", "least_change_taken_as_resolved": "0.8 eV"}}, "failed": {"a barrier's change between two metals on one substrate": "an error of 0.44 eV, against a bar of 0.40 and 0.38 for predicting no change", "work of separation": "an error in a change of 1.04 J/m², against a bar of 0.45 and 0.54 for predicting no change"}}, "known_limit": "Against measurements of liquid metals on crystals with a gap, this method's works of separation did worse than predicting no change. They are those of ideal, clean faces, and can be many times the measured ones, above all on diamond, SiC and nitrides. Our DFT code often warns that a k-mesh, which is shifted off Γ, lacks the crystal's symmetry. For 107 bulk crystals with that warning, the HSE06 gaps were within 0.1 eV of VASP's. Its effect on the slabs is untested.", "warnings": ["Nothing tests how far the two crystals would react in time, or whether this interface could be grown. Other faces, endings or oxygen contents can give very different values."], "substrate": {"formula": "BaF2", "space_group": "Fm-3m", "lattice_lengths_A": [6.155, 6.155, 6.155], "face": "(111)", "cells_in_the_ending": 1, "outer_planes_before_relaxing": "F, Ba at 0.9 Å, F at 1.8 Å", "on_the_relaxed_bare_face": "each element's outermost atom lies at a depth of 0.0 Å for F and 0.8 Å for Ba", "hse06_gap_eV": 8.84, "r2scan_rvv10_gap_without_spin_orbit_coupling_eV": 7.31, "spin_orbit_coupling_included": true, "bare_ionisation_energy_eV": 8.9, "bare_electron_affinity_eV": 0.06}, "film": {"formula": "Ga", "space_group": "Cmce", "lattice_lengths_A": [4.465, 7.564, 4.483], "face": "(001)", "cells_in_the_ending": 1, "outer_planes_before_relaxing": "Ga, Ga at 0.8 Å, Ga at 2.2 Å, Ga at 3.0 Å", "note": "The lattice lengths are the unstrained crystal's, and the bare levels the strained film's.", "bare_work_function_eV": 4.23}, "fit": "1 cell of Ga(001) on 1 of BaF₂(111), with [100] along [10-1], in 16.4 Å² and 30 atoms; the film is strained by −0.3% and −2.5% in the plane and +2.1% along its normal", "values": {"electron_barrier_eV": 2.5, "hole_barrier_eV": 6.34, "work_of_separation_J_per_m2": 0.59, "shortest_distance_across_A": 2.21, "interface_dipole_eV": 1.67}, "standard_errors": {}, "definitions": {"electron_barrier_eV": "The substrate's conduction edge less the Fermi level.", "hole_barrier_eV": "The Fermi level less the substrate's valence edge.", "work_of_separation_J_per_m2": "The energy to part the interface into two relaxed slabs, with the film still strained.", "shortest_distance_across_A": "The shortest distance between an atom of the substrate and one of the film.", "interface_dipole_eV": "How far joining raises the film's levels against the substrate's, from where a common vacuum level puts them."}, "search": ["the learned potential PET-MAD, with D3's dispersion, relaxed 32 placings, and has a work of separation of 0.65 J/m² for this one", "BaF₂ ends, before relaxing and in one cell of its face, in F, Ba at 0.9 Å, F at 1.8 Å", "Ga ends, before relaxing and in one cell of its face, in Ga, Ga at 0.8 Å, Ga at 2.2 Å, Ga at 3.0 Å"], "other_endings": [], "bonding": "shortest distance across 2.21 Å (Ga–F, the film's atom first); contacts within 1.17 times their covalent radii and 0.7 Å of both atoms' shortest: none", "structure": {"cell_A": [[4.352, 0.0, 0.0], [-2.176, 3.769, 0.0], [0.0, 0.0, 48.0]], "symbols": "F Ba F F Ba F F Ba F F Ba F F Ba F F Ba F Ga Ga Ga Ga Ga Ga Ga Ga Ga Ga Ga Ga", "substrate_atoms": 18, "positions_from_the_learned_potential_A": [[2.18, 3.77, 7.35], [2.17, 1.25, 8.17], [-0.0, 2.51, 9.08], [2.18, 1.26, 10.81], [-0.0, 2.51, 11.72], [0.0, 0.0, 12.63], [0.0, 2.51, 14.4], [0.0, 0.0, 15.29], [2.18, 1.26, 16.18], [0.0, 0.0, 17.96], [2.18, 1.26, 18.84], [0.0, 2.51, 19.73], [2.18, 1.26, 21.51], [-0.0, 2.51, 22.36], [-2.18, 3.77, 23.33], [0.01, 2.51, 25.09], [2.17, 3.76, 25.93], [2.19, 1.25, 26.78], [0.22, 0.99, 40.65], [2.39, 2.3, 40.47], [0.18, 2.64, 38.57], [2.36, 1.23, 37.94], [0.17, 1.14, 36.3], [2.34, 2.56, 35.58], [0.16, 2.56, 34.04], [2.36, 1.14, 33.31], [0.21, 1.24, 31.71], [2.36, 2.64, 31.06], [-0.04, 2.27, 29.25], [2.09, 0.95, 28.9]], "relaxed_positions_A": [[2.18, 3.77, 7.35], [2.17, 1.25, 8.17], [-0.0, 2.51, 9.08], [2.18, 1.26, 10.81], [-0.0, 2.51, 11.72], [0.0, 0.0, 12.63], [0.0, 2.51, 14.4], [0.0, 0.0, 15.29], [2.18, 1.26, 16.18], [0.0, 0.0, 17.96], [2.18, 1.26, 18.84], [0.0, 2.51, 19.73], [2.18, 1.26, 21.51], [-0.0, 2.5, 22.4], [-2.18, 3.76, 23.31], [-0.0, 2.48, 25.06], [2.17, 3.73, 25.96], [2.18, 1.21, 26.69], [0.25, 1.1, 40.71], [2.42, 2.4, 40.52], [0.21, 2.74, 38.62], [2.38, 1.33, 37.99], [0.2, 1.25, 36.35], [2.36, 2.66, 35.64], [0.19, 2.66, 34.09], [2.36, 1.23, 33.32], [0.2, 1.31, 31.74], [2.38, 2.72, 31.07], [-0.02, 2.31, 29.22], [2.09, 1.01, 28.88]], "largest_force_eV_per_A": 0.029}, "run_times": ["structure search with the learned potential PET-MAD and D3 (30 atoms): 100 s on 16 vCPUs (AMD EPYC).", "r²SCAN+rVV10 potentials and edges of a bulk crystal in our DFT code (3 atoms): 10 s on 16 vCPUs (AMD EPYC).", "HSE06 band edges of a bulk crystal in our DFT code (3 atoms): 6 s on 16 vCPUs (AMD EPYC).", "r²SCAN+rVV10 relaxation of a slab in our DFT code, 3 runs (12 to 30 atoms): 11 to 94 s each on 16 vCPUs (AMD EPYC, Intel Xeon).", "r²SCAN+rVV10 single point of a slab in our DFT code, 3 runs (12 to 30 atoms): 18 to 94 s each on 16 vCPUs (AMD EPYC, Intel Xeon)."]}